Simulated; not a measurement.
{"property": "how strain changes a point defect's energies", "host": "wurtzite AlN", "formula": "AlN", "defect": "Mg on a site of Al paired with Zr on a site of Al", "symbol": "Mg_Al–Zr_Al", "method": "Plane-wave PAW DFT, in a supercell of 300 sites with one k-point at Γ, Gaussian smearing of 0.01 eV and no symmetry, at 0 K and without vibrations, dispersion or spin–orbit coupling. Each charge starts from its own lowest site, structure and spin, which a search of many sites, rebonded shapes and random moves had found in r²SCAN and HSE06, without strain and with an older build. HSE06 relaxed the atoms to 0.005 eV/Å without strain, and to 0.01 at each strain of the series. DD-r²SCAN, r²SCAN and HSEsol each moved the atoms again, without strain. Each method has its own lattice and elastic constants, and its cutoff's middle is 510 eV in HSE06, 570 eV in DD-r²SCAN, 570 eV in r²SCAN and 570 eV in HSEsol. DD-r²SCAN is a dielectric-dependent global hybrid on r²SCAN, whose 23.6% of exact exchange is the inverse of r²SCAN's optical permittivity. G₀W₀ gives only the slope of the host's gap, on r²SCAN's orbitals and lattice and among 6×6×2 k-points, and warned that its gap or screening isn't converged. Each relaxed cell was searched for lower electronic states, with an open shell's net spin held. A strained one starts from the unstrained structure and magnetic order, so another form may come lower under strain. Dipoles come from the stress less the perfect supercell's, averaged over the defect's own symmetry. Charged formation energies have Kumagai and Oba's correction, with r²SCAN's static permittivity and its slope in the strain. Their dipoles take the band edge's own slope, in place of the program's estimated offset.", "known_error": "Against measurements, and as a share of their mean size, HSE06 missed the volumes of 12 dopants in Si, Ge, GaAs and diamond by 20% on average, the pressure shifts of 16 levels in Si, Ge, GaAs and InP by 19%, and the traceless dipoles of 6 defects in Si and diamond by 26%, with every clear sign right. Most of those levels' shifts are largely the band's own. No other host was checked, and so no oxide or nitride.", "definitions": "Strain and stress are positive in tension. The conventional cell's a lies along x and its b in the plane of x and y, and tensors are listed as xx, yy, zz, yz, xz and xy. The elastic dipole is minus the formation energy's slope in the strain, with the atoms' chemical potentials fixed. The relaxation volume is that energy's slope in the pressure, where 1 Å³ is 6.24 meV/GPa. It's the crystal's change of volume at a fixed number of sites. An atom's listed neighbours are only its nearest, and may leave out bonds that are over about a tenth longer. A charged defect's values depend on where its electrons go, and have the Fermi level tied to the valence band's top unless they name the conduction band. Where a strain splits either edge, dipoles and slopes take its mean, while the series takes the highest valence state and the lowest conduction one. Under biaxial strain the crystal is a film on the named plane with a free face, and under uniaxial stress a bar along the named direction with free sides, both by linear elasticity. Slopes are for the printed orientation under each equivalent plane or direction. The series takes at each sign the one that lowers the energy most, as if the defect could turn. Each charge is oriented and turned by itself, so the difference of two charges' printed slopes needn't be a level's. The values hold only for the printed form and its copies under the host's symmetry. Any form on an unlike site or along an unlike bond (basal instead of along c, or the reverse) wasn't strained, though it can lie close in energy and have slopes of the other sign.", "notes": ["r²SCAN has no value for the charge +1, since its spin was shared out differently."], "host_crystal": {"space_group": "P6_3mc", "a_b_c_Å": {"HSE06": [3.105, 3.105, 4.968], "DD-r²SCAN": [3.094, 3.094, 4.951], "r²SCAN": [3.107, 3.107, 4.979], "HSEsol": [3.093, 3.093, 4.946]}, "volume_per_atom_Å3": {"HSE06": 10.37, "DD-r²SCAN": 10.26, "r²SCAN": 10.41, "HSEsol": 10.25}, "bulk_modulus_GPa": {"HSE06": 212, "DD-r²SCAN": 220, "r²SCAN": 210, "HSEsol": 217}, "elastic_constants_in_HSE06_GPa": {"C11": 406, "C12": 140, "C13": 110, "C33": 381, "C44": 123, "C66": 133}, "band_gap_eV": {"HSE06": 5.62, "DD-r²SCAN": 6.79, "r²SCAN": 4.91, "HSEsol": 5.69}, "gap_under_pressure_meV_per_GPa": {"HSE06": 43.7, "DD-r²SCAN": 43.8, "r²SCAN": 42.1, "HSEsol": 42.6, "G₀W₀": 47.5}, "dipole_to_add_per_unit_charge_for_the_conduction_band_in_HSE06_eV": [12.2, 12.2, 4.4, 0.0, 0.0, 0.0]}, "states": [{"charge": 1, "net_spin_μB": 1, "structure_in_HSE06": {"point_group_within_0.04_Å": "m", "in_words": "One Mg has 3 N at 1.99 to 2.02 Å and 1 N at 2.18 Å, and lies on a site of Al, which in the perfect crystal has 4 neighbours at a mean 1.89 Å. One Zr has 4 N at 2.03 to 2.04 Å, and lies on a site of Al, which in the perfect crystal has 4 neighbours at a mean 1.89 Å. The largest moments, in μB, are 0.57 on N.", "nearest_atoms_Å": ["Zr 0.00 -0.93 -1.26", "Mg 0.00 0.93 1.26", "N 1.67 1.84 0.70", "N -1.67 1.84 0.70", "N 0.00 -1.03 0.77", "N 1.70 -1.90 -1.82", "N -1.70 -1.90 -1.82", "N 0.00 1.04 -1.78", "N 0.00 0.88 3.44"]}, "Bader_charges_and_volumes_in_HSE06": "Mg +1.68 e and 5.0 Å³; Zr +2.34 e and 11.2 Å³; the perfect host's Al +2.48 e and 3.7 Å³; the perfect host's N -2.48 e and 17.0 Å³", "elastic_dipole_eV": {"HSE06": [19.0, 18.8, 16.1, -0.4, 0.0, 0.0], "DD-r²SCAN": [20.0, 19.7, 17.0, -0.5, 0.0, 0.0], "HSEsol": [19.0, 18.8, 15.8, -0.4, 0.0, 0.0]}, "relaxation_volume_Å3": {"HSE06": 13.5, "DD-r²SCAN": 13.6, "HSEsol": 13.1}, "relaxation_volume_with_the_Fermi_level_at_the_conduction_band_Å3": {"HSE06": 20.5, "DD-r²SCAN": 20.7, "HSEsol": 19.9}, "slopes_of_the_formation_energy": {"meV_per_%_of_biaxial_strain": {"(0 0 1)": {"HSE06": -286, "DD-r²SCAN": -301, "HSEsol": -282}}, "meV_per_%_of_strain_under_uniaxial_stress": {"[1 0 0]": {"HSE06": -103, "DD-r²SCAN": -109, "HSEsol": -100}, "[1 1 0], [0 1 0]": {"HSE06": -101, "DD-r²SCAN": -106, "HSEsol": -99}}}}, {"charge": 0, "net_spin_μB": 0, "structure_in_HSE06": {"point_group_within_0.1_Å": "m", "in_words": "One Zr has 4 N at 1.98 to 2.08 Å, and lies on a site of Al, which in the perfect crystal has 4 neighbours at a mean 1.89 Å. One Mg has 4 N at 1.99 to 2.08 Å, and lies on a site of Al, which in the perfect crystal has 4 neighbours at a mean 1.89 Å.", "nearest_atoms_Å": ["Mg 0.81 0.47 -1.23", "Zr -0.81 -0.47 1.23", "N 0.88 0.51 0.85", "N 2.44 -0.54 -1.77", "N 0.75 2.38 -1.77", "N -2.51 0.53 0.71", "N -0.92 -0.53 -1.65", "N -0.80 -2.44 0.71", "N -0.81 -0.47 3.31"]}, "Bader_charges_and_volumes_in_HSE06": "Zr +2.34 e and 11.2 Å³; Mg +1.68 e and 4.8 Å³", "elastic_dipole_eV": {"HSE06": [20.0, 20.7, 10.3, 0.3, 0.5, -0.6], "DD-r²SCAN": [21.0, 21.7, 10.7, 0.3, 0.6, -0.6], "r²SCAN": [20.0, 20.7, 10.6, 0.3, 0.6, -0.6], "HSEsol": [20.1, 20.8, 9.9, 0.3, 0.5, -0.6]}, "relaxation_volume_Å3": {"HSE06": 12.5, "DD-r²SCAN": 12.6, "r²SCAN": 12.8, "HSEsol": 12.1}, "slopes_of_the_formation_energy": {"meV_per_%_of_biaxial_strain": {"(0 0 1)": {"HSE06": -348, "DD-r²SCAN": -366, "r²SCAN": -350, "HSEsol": -349}}, "meV_per_%_of_strain_under_uniaxial_stress": {"[1 0 0], [1 1 0]": {"HSE06": -119, "DD-r²SCAN": -126, "r²SCAN": -120, "HSEsol": -118}, "[0 1 0]": {"HSE06": -132, "DD-r²SCAN": -140, "r²SCAN": -134, "HSEsol": -132}}}}, {"charge": -1, "net_spin_μB": 1, "structure_in_HSE06": {"point_group_within_0.04_Å": "m", "in_words": "One Zr has 4 N at 1.99 to 2.25 Å, and lies 0.28 Å from a site of Al, which in the perfect crystal has 4 neighbours at a mean 1.89 Å. One Mg has 4 N at 2.00 to 2.06 Å, and lies on a site of Al, which in the perfect crystal has 4 neighbours at a mean 1.89 Å. The largest moments, in μB, are 0.59 on Zr.", "nearest_atoms_Å": ["Mg 0.78 0.45 -1.16", "Zr -0.78 -0.45 1.16", "N 0.93 0.54 0.90", "N 2.41 -0.57 -1.70", "N 0.71 2.37 -1.70", "N -0.96 -0.56 -1.56", "N -2.63 0.52 0.77", "N -0.86 -2.54 0.77", "N -0.84 -0.48 3.40"]}, "Bader_charges_and_volumes_in_HSE06": "Zr +1.96 e and 12.9 Å³; Mg +1.68 e and 4.8 Å³", "elastic_dipole_eV": {"HSE06": [27.2, 26.4, 5.0, 0.5, 0.8, 0.7], "DD-r²SCAN": [28.7, 27.8, 5.4, 0.5, 0.9, 0.8], "r²SCAN": [27.1, 26.3, 5.0, 0.5, 0.8, 0.7], "HSEsol": [27.1, 26.3, 4.4, 0.4, 0.8, 0.7]}, "relaxation_volume_Å3": {"HSE06": 14.1, "DD-r²SCAN": 14.3, "r²SCAN": 14.2, "HSEsol": 13.5}, "relaxation_volume_with_the_Fermi_level_at_the_conduction_band_Å3": {"HSE06": 7.1, "DD-r²SCAN": 7.2, "r²SCAN": 7.4, "HSEsol": 6.7}, "slopes_of_the_formation_energy": {"meV_per_%_of_biaxial_strain": {"(0 0 1)": {"HSE06": -507, "DD-r²SCAN": -534, "r²SCAN": -507, "HSEsol": -508}}, "meV_per_%_of_strain_under_uniaxial_stress": {"[1 0 0], [1 1 0]": {"HSE06": -185, "DD-r²SCAN": -196, "r²SCAN": -186, "HSEsol": -184}, "[0 1 0]": {"HSE06": -169, "DD-r²SCAN": -179, "r²SCAN": -170, "HSEsol": -168}}}}], "levels": [{"transition": "(+1/0)", "notes": ["These charges' lowest forms are different centres, on unlike sites, along unlike axes or with their parts exchanged. So this level and its shifts hold only if the defect can move from one to the other."], "above_the_valence_band_eV": {"HSE06": 0.23, "DD-r²SCAN": 0.7, "HSEsol": 0.18}, "growth_of_its_distance_from_the_valence_band_meV_per_GPa": {"HSE06": -6, "DD-r²SCAN": -7, "HSEsol": -6}, "growth_of_its_distance_from_the_conduction_band_meV_per_GPa": {"HSE06": 50, "DD-r²SCAN": 50, "HSEsol": 49}}, {"transition": "(0/-1)", "above_the_valence_band_eV": {"HSE06": 5.02, "DD-r²SCAN": 5.57, "r²SCAN": 4.5, "HSEsol": 5.04}, "growth_of_its_distance_from_the_valence_band_meV_per_GPa": {"HSE06": 10, "DD-r²SCAN": 10, "r²SCAN": 9, "HSEsol": 9}, "growth_of_its_distance_from_the_conduction_band_meV_per_GPa": {"HSE06": 34, "DD-r²SCAN": 33, "r²SCAN": 33, "HSEsol": 34}}], "agreement_of_the_methods": "Each of the defect's volumes and slopes has 3 to 4 methods. Of the 18 that aren't close to zero, they agree on every sign, and their range is a median 6% of the largest size. They agree on the order of the charges' volumes.", "series_in_HSE06": {"hydrostatic_pressure": {"volume_change_%": [-1.5, 0.0, 1.5], "pressure_GPa": [3.27, 0.0, -3.08], "band_gap_eV": [5.761, 5.623, 5.485], "charge_+1": {"change_in_formation_energy_meV": [271, 0, -265], "the_same_at_the_conduction_band_meV": [409, 0, -402], "mean_distance_from_Mg_to_its_4_nearest_N_Å": [2.028, 2.042, 2.056], "mean_distance_from_Zr_to_its_4_nearest_N_Å": [2.028, 2.035, 2.041]}, "charge_0": {"change_in_formation_energy_meV": [251, 0, -246], "mean_distance_from_Zr_to_its_4_nearest_N_Å": [2.031, 2.037, 2.044], "mean_distance_from_Mg_to_its_4_nearest_N_Å": [2.012, 2.024, 2.037]}, "charge_-1": {"change_in_formation_energy_meV": [281, 0, -276], "mean_distance_from_Zr_to_its_3_nearest_N_Å": [2.072, 2.079, 2.087], "mean_distance_from_Mg_to_its_4_nearest_N_Å": [2.016, 2.028, 2.04]}, "(+1/0)_between_different_centres_above_the_valence_band_eV": [0.206, 0.225, 0.244], "(0/-1)_above_the_valence_band_eV": [5.052, 5.022, 4.992]}, "biaxial_strain_on_(0 0 1)": {"strain_%": [-2.0, -1.0, 0.0, 1.0, 2.0], "stress_GPa": [-10.51, -5.05, 0.0, 4.65, 8.92], "volume_change_per_unit_strain": 1.42, "band_gap_eV": [6.014, 5.84, 5.623, 5.405, 5.189], "rise_of_the_valence_top_beyond_its_mean_slope_meV": [28, -2, 0, -4, -15], "charge_+1": {"change_in_formation_energy_meV": [577, 278, 0, -291, -592], "the_same_at_the_conduction_band_meV": [969, 495, 0, -509, -1026], "mean_distance_from_Mg_to_its_4_nearest_N_Å": [2.016, 2.029, 2.042, 2.056, 2.07], "mean_distance_from_Zr_to_its_4_nearest_N_Å": [2.02, 2.027, 2.035, 2.044, 2.053]}, "charge_0": {"change_in_formation_energy_meV": [676, 344, 0, -351, -705], "mean_distance_from_Zr_to_its_4_nearest_N_Å": [2.019, 2.028, 2.037, 2.047, 2.058], "mean_distance_from_Mg_to_its_4_nearest_N_Å": [1.997, 2.01, 2.024, 2.039, 2.055]}, "charge_-1": {"change_in_formation_energy_meV": [982, 509, 0, -502, -992], "mean_distance_from_Zr_to_its_3_nearest_N_Å": [2.055, 2.067, 2.079, 2.092, 2.105], "mean_distance_from_Mg_to_its_4_nearest_N_Å": [1.997, 2.013, 2.028, 2.044, 2.061]}, "(+1/0)_between_different_centres_above_the_valence_band_eV": [0.325, 0.291, 0.225, 0.166, 0.113], "(0/-1)_above_the_valence_band_eV": [5.328, 5.188, 5.022, 4.872, 4.736]}, "uniaxial_stress_along_[1 0 0]_unless_another_is_named": {"strain_%": [-1.0, 0.0, 1.0], "stress_GPa": [-3.53, 0.0, 3.35], "volume_change_per_unit_strain": 0.51, "band_gap_eV": [5.698, 5.623, 5.544], "charge_+1": {"direction": ["[1 1 0]", null, "[1 0 0]"], "change_in_formation_energy_meV": [97, 0, -106], "the_same_at_the_conduction_band_meV": [172, 0, -185], "mean_distance_from_Mg_to_its_4_nearest_N_Å": [2.038, 2.042, 2.047], "mean_distance_from_Zr_to_its_4_nearest_N_Å": [2.032, 2.035, 2.038]}, "charge_0": {"direction": ["[1 0 0]", null, "[0 1 0]"], "change_in_formation_energy_meV": [116, 0, -135], "mean_distance_from_Zr_to_its_4_nearest_N_Å": [2.034, 2.037, 2.041], "mean_distance_from_Mg_to_its_4_nearest_N_Å": [2.02, 2.024, 2.03]}, "charge_-1": {"direction": ["[0 1 0]", null, "[1 0 0]"], "change_in_formation_energy_meV": [166, 0, -189], "mean_distance_from_Zr_to_its_3_nearest_N_Å": [2.075, 2.079, 2.084], "mean_distance_from_Mg_to_its_4_nearest_N_Å": [2.022, 2.028, 2.034]}, "(+1/0)_between_different_centres_above_the_valence_band_eV": [0.245, 0.225, 0.196], "(0/-1)_above_the_valence_band_eV": [5.072, 5.022, 4.969]}}, "run_times": ["HSE06 relaxation and search for lower states of the perfect supercell, in the DFT code (300 atoms): 30 s on one H100.", "HSE06 relaxation and search for lower states, in the DFT code, 3 runs (300 atoms): 33 to 54 s each on one H100.", "HSE06 relaxations and searches for lower states under strain of the perfect supercell, in the DFT code, 5 runs (300 atoms): 50 to 97 s each on one H200.", "HSE06 relaxations and searches for lower states under strain, in the DFT code, 3 runs (300 atoms): 200 to 279 s each on one H100.", "DD-r²SCAN relaxation and search for lower states of the perfect supercell, in the DFT code (300 atoms): 43 s on one H200.", "DD-r²SCAN relaxation and search for lower states, in the DFT code, 3 runs (300 atoms): 43 to 60 s each on one H100.", "r²SCAN relaxation and search for lower states of the perfect supercell, in the DFT code (300 atoms): 66 s on 16 vCPUs (AMD EPYC).", "r²SCAN relaxation and search for lower states, in the DFT code, 3 runs (300 atoms): 181 to 459 s each on 16 vCPUs (AMD EPYC 9755).", "HSEsol relaxation and search for lower states of the perfect supercell, in the DFT code (300 atoms): 36 s on one H200.", "HSEsol relaxation and search for lower states, in the DFT code, 3 runs (300 atoms): 46 to 77 s each on one H100."]}